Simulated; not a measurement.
{"formula": "La5Sn3P", "space_group": "P6_3/mcm", "property": "Bader charges", "method": {"name": "r²SCAN, with Bader's analysis of the density", "program": "our DFT code", "known_error": "In our tests on over 100 crystals, our DFT code's and VASP's mean charges of an element differed by 0.01 e in the median, and by about 0.3 e at most, in perchlorates, where our DFT code's match a calculation with all the electrons."}, "notes": ["Sites are numbered by element in the order of the structure's list, and are given only where an element's atoms differ by 0.05 e or more.", "A Bader charge is not an oxidation state: in a salt it's usually smaller, and in an alloy it also counts how the atoms share the space.", "Our own script averages the atoms' charges, and gives any maximum of the density on a bond between two like atoms of a non-metal or metalloid to those atoms.", "Electrons between the atoms, as in an electride, count as an atom's unless the density has a maximum there.", "The values leave out spin–orbit coupling."], "caution": "The crystal's structure or ground state is in some doubt; see the notes after the results.", "values": {"mean_charges_e": {"La": 1.43, "Sn": -1.82, "P": -1.69}, "charges_of_unlike_sites_e": {"La1": 1.32, "La2": 1.51}, "mean_basin_volumes_Å3": {"La": 25.7, "Sn": 44.9, "P": 28.1}}, "structure": {"cell": {"a": 9.583, "c": 7.318}, "sites": [["La", "4d", "1/3", "2/3", 0], ["La", "6g", 0.2385, 0, 0.25], ["Sn", "6g", 0.5977, 0, 0.25], ["P", "2b", 0, 0, 0]], "relaxed_in": "r²SCAN", "starting_structure": "a guess, made by putting other elements into another crystal's structure, and relaxing or resizing it with learned potentials"}, "ground_state": {"method": "r²SCAN", "program": "our DFT code", "energy_above_hull_meV_per_atom": 5, "magnetic_order": "none"}, "notes_on_the_results": {"notes": ["The remaining notes are on the crystal's structure and ground state.", "The ground state's bands, in r²SCAN, touch or overlap only slightly, and that functional can close a real gap."]}, "run_times": {"this_property": ["Our DFT code, r²SCAN single point with Bader charges (18 atoms, 189 k-points): 17 s on 16 vCPUs (AMD EPYC)."]}}